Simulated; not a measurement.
{"formula": "Bi3TaO7", "space_group": "P-1", "property": "Bader charges", "method": {"name": "r²SCAN, with Bader's analysis of the density", "program": "our DFT code", "known_error": "In our tests on over 100 crystals, our DFT code's and VASP's mean charges of an element differed by 0.01 e in the median, and by about 0.3 e at most, in perchlorates, where our DFT code's match a calculation with all the electrons."}, "notes": ["Sites are numbered by element in the order of the structure's list, and are given only where an element's atoms differ by 0.05 e or more.", "A Bader charge is not an oxidation state: in a salt it's usually smaller, and in an alloy it also counts how the atoms share the space.", "Our own script averages the atoms' charges, and gives any maximum of the density on a bond between two like atoms of a non-metal or metalloid to those atoms.", "The values leave out spin–orbit coupling.", "The remaining notes are on the crystal's structure and ground state.", "With spin–orbit coupling a gap in r²SCAN is usually too narrow, so it needn't be nearer the real one than the gap without."], "caution": "The crystal's structure or ground state is in some doubt; see the notes after the results.", "values": {"mean_charges_e": {"Bi": 1.96, "Ta": 3.04, "O": -1.28}, "charges_of_unlike_sites_e": {"Bi1": 1.93, "Bi2": 1.96, "Bi3": 2.0, "O1": -1.3, "O2": -1.28, "O3": -1.29, "O4": -1.28, "O5": -1.27, "O6": -1.25, "O7": -1.26}, "mean_basin_volumes_Å3": {"Bi": 19.0, "Ta": 9.1, "O": 14.0}}, "structure": {"cell": {"a": 6.668, "b": 6.979, "c": 7.626, "alpha": 73.2, "beta": 88.99, "gamma": 75.72}, "sites": [["Bi", "2i", 0.2596, 0.4903, 0.3798], ["Bi", "2i", 0.267, 0.5358, 0.8719], ["Bi", "2i", 0.4865, 0.0135, 0.7561], ["Ta", "1a", 0, 0, 0], ["Ta", "1b", 0, 0, 0.5], ["O", "2i", 0.0893, 0.9333, 0.7672], ["O", "2i", 0.1055, 0.6987, 0.1249], ["O", "2i", 0.1008, 0.6979, 0.5294], ["O", "2i", 0.2749, 0.0418, 0.4347], ["O", "2i", 0.2742, 0.0523, 0.0319], ["O", "2i", 0.4734, 0.3347, 0.1299], ["O", "2i", 0.4743, 0.3806, 0.6889]], "relaxed_in": "r²SCAN", "starting_structure": "a guess, made by putting other elements into another crystal's structure, and relaxing or resizing it with learned potentials"}, "ground_state": {"method": "r²SCAN", "program": "our DFT code", "energy_above_hull_meV_per_atom": 0, "magnetic_order": "none"}, "notes_on_the_results": {"notes": ["The remaining notes are on the crystal's structure and ground state.", "Learned potentials relaxed some other structures of this formula and put them higher, and DFT didn't calculate them, so one may still be lower.", "Without spin–orbit coupling, a wide gap in r²SCAN of an oxide of Bi is typically within about 10% of the measured edge of absorption."]}, "run_times": {"this_property": ["Our DFT code, r²SCAN single point with Bader charges (22 atoms, 120 k-points): 13 s on 16 vCPUs (AMD EPYC)."]}}